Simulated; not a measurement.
{"formula": "CuGa8", "space_group": "I4/mmm", "property": "plasma frequency and Fermi velocity", "method": {"name": "r²SCAN", "program": "The DFT code and BoltzTraP2 26.3.1", "known_error": "In our tests on 28 metals, its plasma frequencies missed the measured ones by 13% in the median and were mostly too high, most of all in the magnets Fe and FeSn, at 1.7 and 2.6 times the measured."}, "notes": ["BoltzTraP2 interpolated the bands from 5832 irreducible k-points. The sums over the Fermi surface are at 300 K, without spin–orbit coupling. The plasma frequency is Drude's, unscreened. All electrons are taken to have one mean free path λ, which isn't calculated. Correlations that make electrons heavier are left out."], "structure": {"cell": {"a": 8.652, "c": 4.014}, "sites": [["Cu", "2a", 0, 0, 0], ["Ga", "8h", 0.3408, 0.3408, 0], ["Ga", "8i", 0.3252, 0, 0]], "relaxed_in": "r²SCAN", "starting_structure": "a guess, made by putting other elements into a known structure and scaling its cell"}, "values": {"plasma_frequency_eV": 9.29, "rms_fermi_velocity_1e5_m_per_s": 13.5, "resistivity_times_mean_free_path_1e-16_ohm_m2": 8.03, "lowest_plasma_frequency_eV": 9.17, "highest_plasma_frequency_eV": 9.53, "resistivity_times_mean_free_path_along_best_axis_1e-16_ohm_m2": 7.65, "resistivity_times_mean_free_path_along_worst_axis_1e-16_ohm_m2": 8.24}, "ground_state": {"method": "r²SCAN", "program": "dft", "energy_above_hull_meV_per_atom": 161, "magnetic_order": "none"}, "notes_on_the_results": {"notes": ["The plasma frequency is 9.17 eV in the ab plane and 9.53 along c, with a root mean square of 9.29. On their own k-mesh, these sums have 0.30 states per eV and atom at the Fermi level.", "The resistivity times λ is 8.24 × 10⁻¹⁶ Ω m² in the ab plane and 7.65 along c, with a harmonic mean of 8.03."]}, "run_times": {"this_property": ["r²SCAN single point with band energies (9 atoms, 320 k-points, bands at 78 k-points): 15 s on 4 vCPUs (AMD EPYC).", "r²SCAN single point with band energies, 12 runs (9 atoms, 320 k-points): from 8 s (bands at 150 k-points) to 56 s (bands at 1,944 k-points) on 16 vCPUs, summing to 4.3 min.", "BoltzTraP2, band interpolation and Boltzmann transport, 5 runs (9 atoms, 7 bands): from 14 s (78 irreducible k-points) to 45 s (2,112 irreducible k-points) on 4 vCPUs (AMD EPYC), summing to 1.8 min.", "BoltzTraP2, band interpolation and Boltzmann transport (9 atoms, 7 bands, 5,832 irreducible k-points): 3.7 min on 32 vCPUs (AMD EPYC).", "Together these used 3.3 vCPU-hours."]}}